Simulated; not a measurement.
{"formula": "ScNb2B4", "space_group": "Immm", "property": "plasma frequency and Fermi velocity", "method": {"name": "r²SCAN", "program": "The DFT code and BoltzTraP2 26.3.1", "known_error": "In our tests on 28 metals, its plasma frequencies missed the measured ones by 13% in the median and were mostly too high, most of all in the magnets Fe and FeSn, at 1.7 and 2.6 times the measured."}, "notes": ["BoltzTraP2 interpolated the bands from 1163 irreducible k-points. The sums over the Fermi surface are at 300 K, without spin–orbit coupling. The plasma frequency is Drude's, unscreened. All electrons are taken to have one mean free path λ, which isn't calculated. Correlations that make electrons heavier are left out."], "values": {"plasma_frequency_eV": 4.53, "rms_fermi_velocity_1e5_m_per_s": 6.13, "resistivity_times_mean_free_path_1e-16_ohm_m2": 15.2, "lowest_plasma_frequency_eV": 3.3, "highest_plasma_frequency_eV": 6.17, "resistivity_times_mean_free_path_along_best_axis_1e-16_ohm_m2": 8.3, "resistivity_times_mean_free_path_along_worst_axis_1e-16_ohm_m2": 29.2}, "structure": {"cell": {"a": 3.13, "b": 3.384, "c": 14.198}, "sites": [["Sc", "2a", 0, 0, 0], ["Nb", "4j", 0.5, 0, 0.185], ["B", "4i", 0, 0, 0.4355], ["B", "4j", 0.5, 0, 0.3673]], "relaxed_in": "r²SCAN", "starting_structure": "a guess, made by putting other elements into another crystal's structure, and relaxing or resizing it with learned potentials"}, "ground_state": {"method": "r²SCAN", "program": "dft", "energy_above_hull_meV_per_atom": 11, "magnetic_order": "none"}, "notes_on_the_results": {"notes": ["The plasma frequency is 6.17 eV along a, 3.57 along b and 3.30 along c, with a root mean square of 4.53. On their own k-mesh, these sums have 0.23 states per eV and atom at the Fermi level.", "The resistivity times λ is 8.30 × 10⁻¹⁶ Ω m² along a, 23.6 along b and 29.2 along c, with a harmonic mean of 15.2."]}, "run_times": {"this_property": ["r²SCAN single point with band energies, 3 runs (7 atoms, 640 k-points): from 11 s (bands at 192 k-points) to 15 s (bands at 320 k-points) on 4 vCPUs (AMD EPYC), summing to 40 s.", "r²SCAN single point with band energies, 2 runs (7 atoms, 640 k-points): 9 s (bands at 484 k-points) and 12 s (bands at 1,163 k-points) on 16 vCPUs (AMD EPYC).", "BoltzTraP2, band interpolation and Boltzmann transport, 3 runs (7 atoms, 4 bands): from 7 s (192 irreducible k-points) to 9 s (1,163 irreducible k-points) on 4 vCPUs (Intel Xeon), summing to 23 s.", "Together these used 9.8 vCPU-minutes."]}}